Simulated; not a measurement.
{"formula": "FrY3F10", "space_group": "Fm-3m", "property": "electric field gradients and quadrupole couplings", "method": {"name": "r²SCAN", "program": "dft", "known_error": "In our tests on 74 crystals, 83 quadrupole couplings of various elements lay typically 10% from the measured ones, and within 25% four times in five, though small ones can be far off."}, "notes": ["The gradients are for atoms at rest. Vzz is the tensor's principal value of largest size. A site's number counts its element's sites in the structure's order.", "The values leave out spin–orbit coupling.", "The remaining notes are on the crystal's structure and ground state.", "Nearly all the compounds of Fr from which the hull is built are copies of like elements' compounds, so a missing competing phase is likelier than usual.", "The gap of a halide in r²SCAN is typically 25 to 35% too narrow, by our tests.", "With spin–orbit coupling a gap in r²SCAN is usually too narrow, so it needn't be nearer the real one than the gap without."], "structure": {"cell": {"a": 11.733}, "sites": [["Fr", "8c", 0.25, 0.25, 0.25], ["Y", "24e", 0.2598, 0, 0], ["F", "32f", 0.3924, 0.3924, 0.3924], ["F", "48h", 0, 0.1638, 0.1638]], "relaxed_in": "r²SCAN", "starting_structure": "a guess, made by putting other elements into another crystal's structure, with its cell estimated from like compounds, by learned potentials and a fit to DFT's volumes"}, "values": {"sites": {"Fr": {"Vzz_1e21_V_per_m2": 0.0}, "Y": {"Vzz_1e21_V_per_m2": 1.53, "asymmetry": 0.0}, "F1": {"Vzz_1e21_V_per_m2": -3.68, "asymmetry": 0.0, "Vzz_axis": "along ⟨111⟩"}, "F2": {"Vzz_1e21_V_per_m2": 5.59, "asymmetry": 0.37, "Vzz_axis": "along ⟨110⟩"}}}, "ground_state": {"method": "r²SCAN", "program": "dft", "energy_above_hull_meV_per_atom": 0, "magnetic_order": "none"}, "notes_on_the_results": {"notes": ["By Löwdin's projections, F1's p orbital along the axis of Vzz holds 1.92 electrons, and the two across it 1.87 each on average; F2's p orbital along the axis of Vzz holds 1.82 electrons, and the two across it 1.91 each on average. These counts move charge from anions to cations, so they compare only between sites with like neighbours, and to about 0.03 electron. In our tests an imbalance of under 0.2 electron followed the gradient poorly."]}, "run_times": {"this_property": ["r²SCAN single point with electric field gradients (28 atoms, 5×5×5 k-mesh): 24 s on 4 vCPUs (Intel Xeon).", "r²SCAN single point (28 atoms, 5×5×5 k-mesh): 40 s on 4 vCPUs (Intel Xeon).", "Together these used 4.3 vCPU-minutes."]}}